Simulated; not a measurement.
{"formula": "V3Fe", "space_group": "P4/mmm", "property": "magnetic ordering temperature, exchange couplings and magnons", "method": {"name": "r²SCAN linear response, with a classical Monte Carlo", "program": "The DFT code and UppASD 6.0.2"}, "notes": ["The spins are turned slightly, with all the electrons free to relax, and the energy is mapped on E = −Σ J e·e over pairs of unit vectors, so a positive J favours parallel spins.", "The model leaves out anisotropy, which can hold a collinear order against a small gain.", "The Curie–Weiss temperature is much rougher than an ordering temperature, and can have the wrong sign where couplings compete.", "A coupling's neighbours are the number of such pairs that an atom of its first site has, on average.", "An element's sites are numbered as they come in the structure.", "The remaining notes are on the crystal's structure and ground state.", "r²SCAN can give a metal moments that are too large, or that the real one lacks, and can choose the wrong order."], "values": {"curie_temperature_K": null, "mean_field_temperature_K": null, "curie_weiss_temperature_K": -2430, "model_keeps_the_order": false, "magnon_bandwidth_meV": null, "mean_spins_with_what_they_induce_μB": {"V1": 0.44, "V2": 1.02, "Fe": 1.79}, "chief_couplings": [{"pair": "V2–Fe", "distance_Å": 2.53, "neighbours": 4, "spins": "opposed", "J_meV": -52.2}, {"pair": "V2–Fe", "distance_Å": 4.87, "neighbours": 8, "spins": "opposed", "J_meV": -9.5}, {"pair": "V2–Fe", "distance_Å": 4.91, "neighbours": 4, "spins": "opposed", "J_meV": -5.3}, {"pair": "V1–V2", "distance_Å": 2.56, "neighbours": 8, "spins": "opposed", "J_meV": -11.5}, {"pair": "V2–V2", "distance_Å": 2.89, "neighbours": 1, "spins": "parallel", "J_meV": -1.9}, {"pair": "V2–V2", "distance_Å": 2.94, "neighbours": 4, "spins": "parallel", "J_meV": -22.2}, {"pair": "V2–V2", "distance_Å": 3.0, "neighbours": 1, "spins": "parallel", "J_meV": -24.8}, {"pair": "V1–V1", "distance_Å": 2.94, "neighbours": 4, "spins": "parallel", "J_meV": -2.4}, {"pair": "Fe–Fe", "distance_Å": 2.94, "neighbours": 4, "spins": "parallel", "J_meV": 4.9}, {"pair": "Fe–Fe", "distance_Å": 4.16, "neighbours": 4, "spins": "parallel", "J_meV": -18.1}]}, "structure": {"cell": {"a": 2.941, "c": 5.892}, "sites": [["V", "1a", 0, 0, 0], ["V", "2h", 0.5, 0.5, 0.2543], ["Fe", "1b", 0, 0, 0.5]], "relaxed_in": "r²SCAN", "starting_structure": "a guess, made by putting other elements into another crystal's structure, and relaxing or resizing it with learned potentials"}, "ground_state": {"method": "r²SCAN", "program": "dft", "energy_above_hull_meV_per_atom": 0, "magnetic_order": "ferrimagnetic"}, "notes_on_the_results": {"notes": ["In this calculation it is a metal.", "All of one atom's couplings add up to: V1 +32.1, V2 +194, Fe +461 meV. In such a sum each counts as positive where it favours this order. The model fades them out between 12 and 24 Å, and each sum is of the faded ones, though the chief couplings are given whole. In the model, parallel spins lie 388 meV per spin above this order, with the structure held.", "Cooled in UppASD, the model ends in a spiral or canted state, 2.1 meV per spin below this order. That gain is 1.9% of the cooled state's energy. In that state the V1–V2 pairs at 2.56 Å that are opposed in this order have a mean cosine of −0.74, and the V2–Fe pairs at 4.91 Å that are opposed in this order have a mean cosine of −0.05.", "In a classical Monte Carlo (UppASD) the cooled state orders at 856 K, against 1240 K in mean field. Since that state isn't the collinear order that was calculated, neither of its temperatures is given as a value. Couplings from small turns may not hold so far from the calculated order, so they suggest only that turning some spins would lower it. Pairs with the small moments of V1 and V2 carry 91% of the couplings. Such moments change their size as they turn, which the model leaves out, so the temperatures are rough. In a ferrimagnet the Curie–Weiss temperature describes only the susceptibility far above the transition, and says little about the transition itself.", "The response is on a k-mesh of 1,728 points, with a smearing of 0.1 eV.", "A metal's distant couplings converge slowly. In our test on 142 metals of up to 16 atoms, by the force theorem, a k-mesh 1.5 times as fine, with the couplings faded out by 36 Å, changed the mean-field temperature by a median 1%. It changed those stiffnesses and magnon speeds that we would give as values by a median 3%, and one in ten by over 14%, and it reversed the order's stability against small turns in 9 of the metals."]}, "run_times": {"this_property": ["r²SCAN single point (4 atoms, 294 k-points, spin-polarised, light settings): 7 s on 4 vCPUs (Intel Xeon).", "r²SCAN single point with exchange couplings (4 atoms, 1,728 k-points, spin-polarised): 9.3 min on 4 vCPUs (Intel Xeon).", "UppASD, classical Heisenberg Monte Carlo temperature scan with the model's ground state (4 spins and 9,144 couplings per cell, supercells of some thousands of spins): 19 min on 4 vCPUs (Intel Xeon).", "Together these used 1.9 vCPU-hours."]}}